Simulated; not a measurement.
{"material": "Cmcm Ta₃N₅(001) on P4₂/mnm ZnF₂(100)", "family": "junctions of semiconductors and insulators", "design": {"substrate": "ZnF2", "film": "Ta3N5", "fit": 1}, "method": "One abrupt interface between two stoichiometric slabs in vacuum, at 0 K, with the film strained to the substrate. Indices are on the axes of each space group's standard setting. Each crystal was relaxed beforehand in r²SCAN+rVV10 in VASP. The learned potential PET-MAD ranked its faces and endings, and with D3 chose the arrangement, and but for magnetic metals and some other magnets set the film's thinning and inner displacements and each slab's far face, which DFT holds as they are. r²SCAN+rVV10 in our DFT code (PAW, 480 eV, dipole correction) relaxed up to 6 Å on each side of the interface, and the same atoms of each slab alone, for up to three pairs of endings. The values are those of the pair with the highest work of separation less the cost of its two cuts, which is the potential's less what the bare slabs gain in DFT. Band edges are those of the unstrained bulk crystals in HSE06, plus any spin–orbit shift from r²SCAN in VASP, lined up by the atoms' potentials in each slab's middle, and followed to the interface along any field there.", "check_against_measurements": {"summary": "The valence offsets were compared with published measurements on 103 pairs, whatever face was measured, and the conduction offsets on 40, many of them derived from measured gaps. They were 0.91 and 0.93 eV off (root mean square). Half of the valence offsets were within 0.38 eV, but 19 missed by over 1 eV, and the worst by 3.9 eV. Sorted afterwards, those with a face that is said to be made neutral by a partly filled plane, or with a warning of a field, did no better than predicting no change, and those with a gap of over 6 eV were about 1.2 eV off. The work and the dipole are unchecked. About a fifth of the library was added after this comparison: most of its magnets, ordered alloys and semimetals, every crystal of over 24 atoms, and those with Pr, Nd or a noble gas.", "properties": {"valence offset": {"bar": "missed, with a mean error in a change of 0.92 eV, against a bar of 0.35 and 1.76 for predicting no change", "least_change_taken_as_resolved": "0.95 eV"}, "conduction offset": {"bar": "missed, with a mean error in a change of 0.70 eV, against a bar of 0.35 and 1.42 for predicting no change", "least_change_taken_as_resolved": "0.95 eV"}}}, "known_limit": "Our DFT code often warns that a k-mesh, which is shifted off Γ, lacks the crystal's symmetry. For 107 bulk crystals with that warning, the HSE06 gaps were within 0.1 eV of VASP's. Its effect on the slabs is untested.", "warnings": ["Nothing tests how far the two crystals would react in time, or whether this interface could be grown. Other faces, endings or oxygen contents can give very different values."], "caution": "Some of these results are doubtful; see the notes after them.", "substrate": {"formula": "ZnF2", "space_group": "P4_2/mnm", "lattice_lengths_A": [4.683, 4.683, 3.132], "face": "(100)", "cells_in_the_ending": 1, "outer_planes_before_relaxing": "F, Zn at 0.9 Å, F at 1.8 Å, F at 2.3 Å", "on_the_relaxed_bare_face": "each element's outermost atom lies at a depth of 0.0 Å for F and 1.0 Å for Zn", "hse06_gap_eV": 6.15, "r2scan_rvv10_gap_without_spin_orbit_coupling_eV": 4.2, "spin_orbit_coupling_included": true, "bare_ionisation_energy_eV": 10.45, "bare_electron_affinity_eV": 4.3}, "film": {"formula": "Ta3N5", "space_group": "Cmcm", "lattice_lengths_A": [3.874, 10.24, 10.272], "face": "(001)", "cells_in_the_ending": 1, "outer_planes_before_relaxing": "TaN, N at 0.6 Å, TaN at 2.0 Å", "on_the_relaxed_bare_face": "each element's outermost atom lies at a depth of 0.0 Å for N and 0.3 Å for Ta", "note": "The lattice lengths are the unstrained crystal's, and the bare levels the strained film's.", "hse06_gap_eV": 2.24, "r2scan_rvv10_gap_without_spin_orbit_coupling_eV": 1.58, "spin_orbit_coupling_included": true, "bare_ionisation_energy_eV": 5.78, "bare_electron_affinity_eV": 3.54}, "fit": "3 cells of Ta₃N₅(001) on 4 of ZnF₂(100), with [110] along [01-1], in 58.7 Å² and 216 atoms; the film is strained by +2.9% and −4.2% in the plane and +0.7% along its normal", "values": {"valence_offset_eV": 4.01, "conduction_offset_eV": 0.1, "work_of_separation_J_per_m2": 0.85, "shortest_distance_across_A": 1.9, "interface_dipole_eV": -0.66, "alignment": "between types I and II, as the two conduction edges are nearly level"}, "standard_errors": {}, "definitions": {"valence_offset_eV": "The film's valence edge less the substrate's.", "conduction_offset_eV": "The film's conduction edge less the substrate's.", "work_of_separation_J_per_m2": "The energy to part the interface into two relaxed slabs, with the film still strained.", "shortest_distance_across_A": "The shortest distance between an atom of the substrate and one of the film.", "interface_dipole_eV": "How far joining raises the film's levels against the substrate's, from where a common vacuum level puts them."}, "search": ["the learned potential PET-MAD, with D3's dispersion, relaxed 32 placings, and has a work of separation of 1.00 J/m² for this one", "ZnF₂ ends, before relaxing and in one cell of its face, in F, Zn at 0.9 Å, F at 1.8 Å, F at 2.3 Å", "Ta₃N₅ ends, before relaxing and in one cell of its face, in TaN, N at 0.6 Å, TaN at 2.0 Å"], "other_endings": [], "bonding": "shortest distance across 1.90 Å (N–Zn, the film's atom first); contacts within 1.17 times their covalent radii and 0.7 Å of both atoms' shortest: N–Zn 1.7 per nm² at 1.90 Å, Ta–F 3.4 per nm² at 2.10–2.11 Å", "structure": {"cell_A": [[3.132, 4.683, 0.0], [-9.396, 4.683, 0.0], [0.0, 0.0, 60.48]], "symbols": "F Zn F F Zn F F Zn F F Zn F F Zn F F Zn F F Zn F F Zn F F Zn F F Zn F F Zn F F Zn F F Zn F F Zn F F Zn F F Zn F F Zn F F Zn F F Zn F F Zn F F Zn F F Zn F F Zn F F Zn F F Zn F F Zn F F Zn F F Zn F F Zn F F Zn F F Zn F F Zn F Ta N N Ta N N N Ta Ta N N Ta N N N Ta Ta N N Ta N N N Ta Ta N N Ta N N N Ta Ta N N Ta N N N Ta Ta N N Ta N N N Ta Ta N N Ta N N N Ta Ta N N Ta N N N Ta Ta N N Ta N N N Ta Ta N N Ta N N N Ta Ta N N Ta N N N Ta Ta N N Ta N N N Ta Ta N N Ta N N N Ta Ta N N Ta N N N Ta Ta N N Ta N N N Ta", "substrate_atoms": 96, "positions_from_the_learned_potential_A": [[-6.27, 6.41, 7.76], [-4.7, 6.99, 8.73], [-6.27, 8.05, 9.61], [-4.7, 5.66, 10.22], [-6.26, 4.69, 11.1], [-4.7, 8.43, 12.01], [-6.26, 6.09, 12.54], [-4.7, 7.02, 13.45], [-6.26, 7.95, 14.37], [-4.7, 5.61, 14.87], [-6.26, 4.68, 15.79], [-4.7, 8.44, 16.71], [-6.26, 6.1, 17.21], [-4.7, 7.02, 18.13], [-6.26, 7.95, 19.06], [-4.7, 5.61, 19.55], [-6.26, 4.68, 20.47], [-4.7, 8.5, 21.44], [-6.29, 6.13, 21.98], [-4.75, 7.14, 22.81], [-6.32, 7.99, 24.05], [-4.76, 5.76, 24.2], [-6.22, 4.61, 25.1], [-4.07, 7.86, 26.1], [-3.14, 6.41, 7.76], [-1.57, 6.99, 8.73], [-6.27, 3.37, 9.61], [-1.56, 5.66, 10.22], [-3.13, 4.69, 11.1], [-4.7, 3.75, 12.01], [-3.13, 6.09, 12.54], [-4.7, 2.34, 13.45], [-6.26, 3.26, 14.37], [-1.57, 5.61, 14.87], [-3.13, 4.68, 15.79], [-4.7, 3.76, 16.71], [-3.13, 6.1, 17.21], [-4.7, 2.34, 18.13], [-6.26, 3.26, 19.06], [-1.57, 5.61, 19.55], [-3.13, 4.68, 20.47], [-4.7, 3.79, 21.39], [-3.2, 6.1, 21.89], [-1.57, 7.0, 22.65], [-6.2, 3.28, 23.63], [-1.6, 5.53, 24.0], [-3.23, 4.76, 24.87], [-4.6, 4.05, 26.02], [-0.0, 1.72, 7.76], [-7.83, 6.99, 8.73], [-0.0, 3.37, 9.61], [-7.83, 5.66, 10.22], [0.0, 0.01, 11.1], [1.57, 3.75, 12.01], [-0.0, 1.41, 12.54], [1.57, 2.34, 13.45], [-0.0, 3.26, 14.37], [-7.83, 5.61, 14.87], [0.0, 0.0, 15.79], [1.57, 3.76, 16.71], [0.0, 1.42, 17.21], [1.57, 2.34, 18.13], [-0.0, 3.26, 19.06], [-7.83, 5.61, 19.55], [0.0, 0.0, 20.47], [1.59, 3.76, 21.5], [0.05, 1.35, 22.0], [-7.82, 6.99, 22.97], [-0.04, 3.27, 23.72], [-7.74, 5.62, 24.52], [2.85, 4.3, 25.74], [0.97, 3.72, 26.15], [-3.14, 1.72, 7.76], [-1.57, 2.31, 8.73], [-3.13, 3.37, 9.61], [-1.56, 0.97, 10.22], [0.0, 4.69, 11.1], [-1.56, 3.75, 12.01], [-0.0, 6.09, 12.54], [-1.57, 2.34, 13.45], [-3.13, 3.26, 14.37], [-1.57, 0.92, 14.87], [0.0, 4.68, 15.79], [-1.57, 3.76, 16.71], [0.0, 6.1, 17.21], [-1.57, 2.34, 18.13], [-3.13, 3.26, 19.06], [-1.57, 0.92, 19.55], [0.0, 4.68, 20.47], [-1.57, 3.76, 21.44], [0.05, 6.06, 21.93], [-1.52, 2.26, 22.82], [-3.13, 3.15, 23.75], [-1.52, 1.02, 24.52], [-0.06, 4.8, 24.98], [-1.76, 4.83, 26.25], [-0.19, 1.64, 52.4], [-1.75, 2.86, 52.72], [-0.82, 5.8, 51.96], [-2.78, 2.13, 50.85], [-1.06, 1.04, 50.74], [-0.76, 6.01, 49.32], [-1.71, 2.9, 48.92], [-0.13, 1.72, 48.7], [-3.16, 1.87, 47.51], [1.56, 5.37, 47.36], [0.61, 2.27, 46.89], [-0.64, 1.36, 45.54], [-2.29, 2.49, 45.54], [0.61, 2.27, 44.18], [1.56, 5.38, 43.72], [-3.16, 1.87, 43.56], [-0.1, 1.73, 42.34], [-1.7, 2.91, 42.19], [-0.74, 6.02, 41.72], [-2.62, 2.24, 40.36], [-0.97, 1.11, 40.36], [-0.74, 6.02, 39.0], [-1.7, 2.91, 38.54], [-0.11, 1.74, 38.38], [-3.16, 1.87, 37.17], [1.56, 5.37, 37.01], [0.61, 2.27, 36.55], [-0.64, 1.36, 35.19], [-2.29, 2.49, 35.19], [0.61, 2.27, 33.83], [1.56, 5.38, 33.37], [-3.16, 1.87, 33.21], [-0.14, 1.69, 32.04], [-1.7, 2.9, 31.8], [-0.71, 5.97, 31.42], [-2.65, 2.2, 29.86], [-0.87, 1.06, 29.95], [-0.76, 5.85, 28.82], [-1.66, 2.85, 28.12], [-0.05, 1.76, 28.28], [-4.37, 7.89, 52.4], [-5.92, 9.1, 52.72], [1.27, 2.67, 51.96], [2.44, 3.69, 50.85], [-5.24, 7.29, 50.74], [1.33, 2.89, 49.32], [-5.88, 9.15, 48.92], [-4.3, 7.97, 48.7], [2.06, 3.43, 47.51], [-5.74, 6.94, 47.36], [-6.7, 3.83, 46.89], [-4.82, 7.6, 45.54], [-6.47, 8.73, 45.54], [-6.7, 3.83, 44.18], [-5.75, 6.94, 43.72], [2.06, 3.44, 43.56], [-4.28, 7.97, 42.34], [-5.87, 9.15, 42.19], [1.35, 2.9, 41.72], [-6.8, 8.49, 40.36], [-5.15, 7.36, 40.36], [1.35, 2.89, 39.0], [-5.87, 9.16, 38.54], [-4.28, 7.98, 38.38], [2.06, 3.43, 37.17], [-5.74, 6.94, 37.01], [-6.7, 3.83, 36.55], [-4.82, 7.6, 35.19], [-6.47, 8.73, 35.19], [-6.7, 3.83, 33.83], [-5.75, 6.94, 33.37], [2.06, 3.44, 33.21], [-4.26, 8.0, 31.99], [-5.9, 9.14, 31.9], [1.32, 2.87, 31.42], [2.43, 3.69, 30.01], [-5.21, 7.46, 29.88], [1.43, 2.8, 28.71], [-8.92, 4.69, 27.49], [-4.29, 8.06, 28.12], [-2.28, 4.77, 52.4], [-3.84, 5.98, 52.72], [-6.04, 4.24, 51.96], [-4.87, 5.25, 50.85], [-3.15, 4.16, 50.74], [-5.98, 4.45, 49.32], [-3.8, 6.02, 48.92], [-2.21, 4.85, 48.7], [-5.24, 4.99, 47.51], [-3.66, 3.81, 47.36], [-1.48, 5.39, 46.89], [-2.73, 4.48, 45.54], [-4.38, 5.61, 45.54], [-1.48, 5.39, 44.18], [-3.66, 3.82, 43.72], [-5.25, 5.0, 43.56], [-2.19, 4.85, 42.34], [-3.79, 6.03, 42.19], [-5.96, 4.46, 41.72], [-4.71, 5.36, 40.36], [-3.06, 4.23, 40.36], [-5.96, 4.46, 39.0], [-3.78, 6.03, 38.54], [-2.19, 4.86, 38.38], [-5.24, 4.99, 37.17], [-3.66, 3.81, 37.01], [-1.48, 5.39, 36.55], [-2.73, 4.48, 35.19], [-4.38, 5.61, 35.19], [-1.48, 5.39, 33.83], [-3.66, 3.82, 33.37], [-5.25, 5.0, 33.21], [-2.2, 4.86, 31.98], [-3.78, 6.06, 31.76], [-5.97, 4.48, 31.4], [-4.78, 5.4, 29.81], [-3.14, 4.17, 29.97], [-6.08, 4.46, 28.72], [-3.71, 6.1, 28.19], [-2.18, 4.85, 28.27]], "relaxed_positions_A": [[-6.27, 6.41, 7.76], [-4.7, 6.99, 8.73], [-6.27, 8.05, 9.61], [-4.7, 5.66, 10.22], [-6.26, 4.69, 11.1], [-4.7, 8.43, 12.01], [-6.26, 6.09, 12.54], [-4.7, 7.02, 13.45], [-6.26, 7.95, 14.37], [-4.7, 5.61, 14.87], [-6.26, 4.68, 15.79], [-4.7, 8.44, 16.71], [-6.26, 6.1, 17.21], [-4.7, 7.02, 18.13], [-6.26, 7.95, 19.06], [-4.7, 5.61, 19.55], [-6.26, 4.68, 20.47], [-4.71, 8.47, 21.38], [-6.29, 6.14, 21.94], [-4.76, 7.15, 22.83], [-6.31, 8.03, 23.98], [-4.77, 5.75, 24.2], [-6.23, 4.57, 25.13], [-4.08, 7.79, 26.02], [-3.14, 6.41, 7.76], [-1.57, 6.99, 8.73], [-6.27, 3.37, 9.61], [-1.56, 5.66, 10.22], [-3.13, 4.69, 11.1], [-4.7, 3.75, 12.01], [-3.13, 6.09, 12.54], [-4.7, 2.34, 13.45], [-6.26, 3.26, 14.37], [-1.57, 5.61, 14.87], [-3.13, 4.68, 15.79], [-4.7, 3.76, 16.71], [-3.13, 6.1, 17.21], [-4.7, 2.34, 18.13], [-6.26, 3.26, 19.06], [-1.57, 5.61, 19.55], [-3.13, 4.68, 20.47], [-4.7, 3.76, 21.32], [-3.21, 6.11, 21.85], [-1.58, 7.03, 22.66], [-6.22, 3.34, 23.56], [-1.62, 5.58, 23.98], [-3.23, 4.78, 24.9], [-4.6, 3.95, 25.96], [-0.0, 1.72, 7.76], [-7.83, 6.99, 8.73], [-0.0, 3.37, 9.61], [-7.83, 5.66, 10.22], [0.0, 0.01, 11.1], [1.57, 3.75, 12.01], [-0.0, 1.41, 12.54], [1.57, 2.34, 13.45], [0.0, 3.26, 14.37], [-7.83, 5.61, 14.87], [0.0, 0.0, 15.79], [1.57, 3.76, 16.71], [0.0, 1.42, 17.21], [1.57, 2.34, 18.13], [0.0, 3.26, 19.06], [-7.83, 5.61, 19.55], [0.0, 0.0, 20.47], [1.58, 3.75, 21.45], [0.04, 1.35, 21.98], [-7.82, 6.98, 22.98], [-0.04, 3.32, 23.63], [-7.69, 5.65, 24.49], [2.88, 4.17, 25.78], [1.01, 3.6, 26.0], [-3.14, 1.72, 7.76], [-1.57, 2.31, 8.73], [-3.13, 3.37, 9.61], [-1.56, 0.97, 10.22], [0.0, 4.69, 11.1], [-1.56, 3.75, 12.01], [-0.0, 6.09, 12.54], [-1.57, 2.34, 13.45], [-3.13, 3.26, 14.37], [-1.57, 0.92, 14.87], [0.0, 4.68, 15.79], [-1.57, 3.76, 16.71], [0.0, 6.1, 17.21], [-1.57, 2.34, 18.13], [-3.13, 3.26, 19.06], [-1.57, 0.92, 19.55], [0.0, 4.68, 20.47], [-1.57, 3.73, 21.38], [0.04, 6.08, 21.88], [-1.54, 2.26, 22.83], [-3.14, 3.25, 23.66], [-1.6, 1.07, 24.48], [-0.07, 4.78, 24.98], [-1.73, 4.76, 26.19], [-0.13, 1.63, 52.37], [-1.69, 2.84, 52.7], [-0.76, 5.78, 51.93], [-2.72, 2.12, 50.82], [-1.0, 1.03, 50.71], [-0.7, 5.99, 49.29], [-1.65, 2.88, 48.89], [-0.07, 1.71, 48.67], [-3.1, 1.85, 47.48], [1.62, 5.36, 47.33], [0.67, 2.25, 46.86], [-0.58, 1.34, 45.51], [-2.23, 2.47, 45.51], [0.67, 2.25, 44.15], [1.62, 5.36, 43.69], [-3.1, 1.86, 43.53], [-0.05, 1.71, 42.31], [-1.64, 2.89, 42.16], [-0.68, 6.0, 41.69], [-2.56, 2.22, 40.33], [-0.91, 1.1, 40.34], [-0.68, 6.0, 38.98], [-1.64, 2.9, 38.51], [-0.05, 1.72, 38.36], [-3.1, 1.85, 37.14], [1.62, 5.36, 36.98], [0.67, 2.25, 36.52], [-0.58, 1.34, 35.16], [-2.23, 2.47, 35.17], [0.67, 2.25, 33.8], [1.62, 5.36, 33.34], [-3.1, 1.86, 33.18], [-0.08, 1.67, 32.02], [-1.63, 2.88, 31.74], [-0.65, 5.95, 31.39], [-2.64, 2.14, 29.86], [-0.86, 1.01, 29.9], [-0.7, 5.81, 28.76], [-1.62, 2.83, 28.08], [-0.04, 1.71, 28.25], [-4.31, 7.87, 52.37], [-5.86, 9.09, 52.7], [1.33, 2.66, 51.93], [2.5, 3.68, 50.82], [-5.18, 7.27, 50.71], [1.39, 2.87, 49.29], [-5.82, 9.13, 48.89], [-4.24, 7.95, 48.67], [2.12, 3.41, 47.48], [-5.69, 6.92, 47.33], [-6.64, 3.81, 46.86], [-4.76, 7.59, 45.51], [-6.41, 8.72, 45.51], [-6.64, 3.81, 44.15], [-5.69, 6.92, 43.69], [2.12, 3.42, 43.53], [-4.22, 7.96, 42.31], [-5.81, 9.14, 42.16], [1.41, 2.88, 41.69], [-6.74, 8.47, 40.33], [-5.09, 7.34, 40.34], [1.41, 2.88, 38.98], [-5.81, 9.14, 38.51], [-4.22, 7.96, 38.36], [2.12, 3.41, 37.14], [-5.69, 6.92, 36.98], [-6.64, 3.81, 36.52], [-4.76, 7.59, 35.16], [-6.41, 8.72, 35.17], [-6.64, 3.81, 33.8], [-5.69, 6.92, 33.34], [2.12, 3.42, 33.18], [-4.21, 7.98, 31.98], [-5.83, 9.12, 31.83], [1.39, 2.84, 31.39], [2.45, 3.64, 29.97], [-5.18, 7.4, 29.83], [1.43, 2.79, 28.64], [-8.87, 4.65, 27.45], [-4.26, 7.99, 28.1], [-2.22, 4.75, 52.37], [-3.78, 5.96, 52.7], [-5.98, 4.22, 51.93], [-4.81, 5.24, 50.82], [-3.09, 4.15, 50.71], [-5.92, 4.43, 49.29], [-3.74, 6.01, 48.89], [-2.15, 4.83, 48.67], [-5.18, 4.98, 47.48], [-3.6, 3.8, 47.33], [-1.42, 5.37, 46.86], [-2.67, 4.46, 45.51], [-4.32, 5.6, 45.51], [-1.42, 5.37, 44.15], [-3.6, 3.8, 43.69], [-5.19, 4.98, 43.53], [-2.13, 4.84, 42.31], [-3.73, 6.01, 42.16], [-5.9, 4.44, 41.69], [-4.65, 5.35, 40.33], [-3.0, 4.22, 40.34], [-5.9, 4.44, 38.98], [-3.72, 6.02, 38.51], [-2.13, 4.84, 38.36], [-5.18, 4.98, 37.14], [-3.6, 3.8, 36.98], [-1.42, 5.37, 36.52], [-2.67, 4.46, 35.16], [-4.32, 5.6, 35.17], [-1.42, 5.37, 33.8], [-3.6, 3.8, 33.34], [-5.19, 4.98, 33.18], [-2.14, 4.83, 31.97], [-3.73, 6.03, 31.71], [-5.91, 4.47, 31.36], [-4.76, 5.33, 29.81], [-3.1, 4.14, 29.93], [-6.03, 4.39, 28.67], [-3.68, 6.05, 28.11], [-2.14, 4.8, 28.26]], "largest_force_eV_per_A": 0.068}, "notes_on_the_results": {"warnings": ["The crystals have begun to react or mix, and the values include that. These atoms have lost at least half of their shortest bonds to their own crystal, and are bonded to the other: 1 F of ZnF₂ (from Zn to Ta)."]}, "run_times": ["structure search with the learned potential PET-MAD and D3 (216 atoms): 635 s on 16 vCPUs (AMD EPYC).", "r²SCAN+rVV10 potentials and edges of a bulk crystal in our DFT code, 2 runs (6 to 16 atoms): 5 to 6 s each on 16 vCPUs (AMD EPYC).", "HSE06 band edges of a bulk crystal in our DFT code, 2 runs (6 to 16 atoms): 7 to 13 s each on 16 vCPUs (AMD EPYC).", "r²SCAN+rVV10 relaxation of a slab in our DFT code, 3 runs (96 to 216 atoms): 68 to 1,270 s each on 16 vCPUs (AMD EPYC).", "r²SCAN+rVV10 single point of a slab in our DFT code, 3 runs (96 to 216 atoms): 30 to 269 s each on 16 vCPUs (AMD EPYC, Intel Xeon)."]}